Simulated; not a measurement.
{"material": "R-3m PtCoO₂(0001) on Pnna GeAsSe(001)", "family": "metals on semiconductors and insulators", "design": {"substrate": "GeAsSe", "film": "PtCoO2", "fit": 1}, "method": "One abrupt interface between two stoichiometric slabs in vacuum, at 0 K, with the film strained to the substrate. Indices are on the axes of each space group's standard setting. Each crystal was relaxed beforehand in r²SCAN+rVV10 in VASP. The learned potential PET-MAD ranked its faces and endings, and with D3 chose the arrangement, and but for magnetic metals and some other magnets set the film's thinning and inner displacements and each slab's far face, which DFT holds as they are. r²SCAN+rVV10 in our DFT code (PAW, 480 eV, dipole correction) relaxed up to 6 Å on each side of the interface, and the same atoms of each slab alone, for up to three pairs of endings. The values are those of the pair with the highest work of separation less the cost of its two cuts, which is the potential's less what the bare slabs gain in DFT. Band edges are those of the unstrained bulk crystals in HSE06, plus any spin–orbit shift from r²SCAN in VASP, lined up by the atoms' potentials in each slab's middle, and followed to the interface along any field there.", "check_against_measurements": {"summary": "The barriers were compared with published measurements on 249 pairs, whatever face was measured and with a pair's two barriers related by its measured gap, and were 0.45 eV off for electrons and 0.53 for holes (root mean square), with the largest misses on wide gaps. Their differences between two substrates under one metal beat predicting none, though for electrons only narrowly without the gaps of over 5 eV, but those between two metals on one substrate didn't: they were 0.44 eV off against 0.38, though 70% of those measured at 0.2 eV or more had the right sign. The works were compared with those of 62 pairs, mostly from liquid drops on ceramics or glass and then raised by 28% (the median by which the solid metals' calculated surface energies exceed their liquids' measured surface tensions), and were 0.76 J/m² too high on average, most of all on nitrides, SiC and diamond, and their differences were worse than predicting none (1.04 against 0.54 J/m²). The dipole is unchecked. Where two metals' barriers were calculated to differ by 0.65 eV or more, the measured difference was typically a third of that, so a ranking of metals is the calculation's, and may not hold in real contacts. The 25 electron barriers that were calculated at 0.6 eV or less, with 1.5 eV or more for holes, were 0.5 eV too low on average. About a fifth of the library was added after this comparison: most of its magnets, ordered alloys and semimetals, every crystal of over 24 atoms, and those with Pr, Nd or a noble gas. Eleven electron barriers with those metals, seven of them Cr's, were then 0.77 eV off, or 0.43 without Cr on BN, which was 2.2 eV too low. Three more were stopped unfinished.", "properties": {"electron barrier": {"bar": "missed, with an error in a change of substrate of 0.63 eV, against a bar of 0.40 and 1.31 for predicting no change", "least_change_taken_as_resolved": "0.65 eV"}, "hole barrier": {"bar": "missed, with an error in a change of substrate of 0.80 eV, against a bar of 0.40 and 1.71 for predicting no change", "least_change_taken_as_resolved": "0.8 eV"}}, "failed": {"a barrier's change between two metals on one substrate": "an error of 0.44 eV, against a bar of 0.40 and 0.38 for predicting no change", "work of separation": "an error in a change of 1.04 J/m², against a bar of 0.45 and 0.54 for predicting no change"}}, "known_limit": "Against measurements of liquid metals on crystals with a gap, this method's works of separation did worse than predicting no change. They are those of ideal, clean faces, and can be many times the measured ones, above all on diamond, SiC and nitrides.", "warnings": ["Nothing tests how far the two crystals would react in time, or whether this interface could be grown. Other faces, endings or oxygen contents can give very different values."], "caution": "Some of these results are doubtful; see the notes after them.", "substrate": {"formula": "GeAsSe", "space_group": "Pnna", "lattice_lengths_A": [5.091, 10.189, 11.843], "face": "(001)", "cells_in_the_ending": 1, "outer_planes_before_relaxing": "As₂Se₂, Ge₃ at 1.6 Å, Ge at 1.8 Å", "on_the_relaxed_bare_face": "each element's outermost atom lies at a depth of 0.0 Å for Se, 0.3 Å for As and 1.5 Å for Ge", "hse06_gap_eV": 2.28, "r2scan_rvv10_gap_without_spin_orbit_coupling_eV": 1.83, "spin_orbit_coupling_included": true, "bare_ionisation_energy_eV": 6.04, "bare_electron_affinity_eV": 3.76}, "film": {"formula": "PtCoO2", "space_group": "R-3m", "lattice_lengths_A": [2.815, 2.815, 17.819], "face": "(0001)", "cells_in_the_ending": 1, "outer_planes_before_relaxing": "Pt, O at 2.0 Å, Co at 3.0 Å", "on_the_relaxed_bare_face": "each element's outermost atom lies at a depth of 0.0 Å for Pt, 2.0 Å for O and 3.0 Å for Co", "note": "The lattice lengths are the unstrained crystal's, and the bare levels the strained film's.", "bare_work_function_eV": 5.23}, "fit": "15 cells of PtCoO₂(0001) on 2 of GeAsSe(001), with [5-720] along [100], in 103.7 Å² and 216 atoms; the film is strained by +2.3% and −1.5% in the plane and +0.1% along its normal", "values": {"electron_barrier_eV": 1.11, "hole_barrier_eV": 1.17, "work_of_separation_J_per_m2": 2.82, "shortest_distance_across_A": 2.33, "interface_dipole_eV": 0.36}, "standard_errors": {}, "definitions": {"electron_barrier_eV": "The substrate's conduction edge less the Fermi level.", "hole_barrier_eV": "The Fermi level less the substrate's valence edge.", "work_of_separation_J_per_m2": "The energy to part the interface into two relaxed slabs, with the film still strained.", "shortest_distance_across_A": "The shortest distance between an atom of the substrate and one of the film.", "interface_dipole_eV": "How far joining raises the film's levels against the substrate's, from where a common vacuum level puts them."}, "search": ["the learned potential PET-MAD, with D3's dispersion, relaxed 32 placings of 2 pairs of endings, and has a work of separation of 2.57 J/m² for this one", "GeAsSe ends, before relaxing and in one cell of its face, in As₂Se₂, Ge₃ at 1.6 Å, Ge at 1.8 Å", "PtCoO₂ ends, before relaxing and in one cell of its face, in Pt, O at 2.0 Å, Co at 3.0 Å"], "other_endings": [], "bonding": "shortest distance across 2.33 Å (Pt–As, the film's atom first); contacts within 1.17 times their covalent radii and 0.7 Å of both atoms' shortest: Pt–As 5.8 per nm² at 2.33–2.50 Å, Pt–Ge 1.0 per nm² at 2.34 Å, Pt–Se 7.7 per nm² at 2.36–2.88 Å", "structure": {"cell_A": [[10.182, 0.0, 0.0], [0.0, 10.189, 0.0], [0.0, 0.0, 46.08]], "symbols": "Se Se As As Ge Ge Ge Ge As As Se Se Se Se As As Ge Ge Ge Ge As As Se Se Se Se As As Ge Ge Ge Ge As As Se Se Se Se As As Ge Ge Ge Ge As As Se Se Se Se As As Ge Ge Ge Ge As As Se Se Se Se As As Ge Ge Ge Ge As As Se Se Se Se As As Ge Ge Ge Ge As As Se Se Se Se As As Ge Ge Ge Ge As As Se Se O Co O Pt O Co O Pt O Co O Pt O Co O Pt O Co O Pt O Co O Pt O Co O Pt O Co O Pt O Co O Pt O Co O Pt O Co O Pt O Co O Pt O Co O Pt O Co O Pt O Co O Pt O Co O Pt O Co O Pt O Co O Pt O Co O Pt O Co O Pt O Co O Pt O Co O Pt O Co O Pt O Co O Pt O Co O Pt O Co O Pt O Co O Pt O Co O Pt O Co O Pt O Co O Pt", "substrate_atoms": 96, "positions_from_the_learned_potential_A": [[4.74, 1.58, 6.54], [2.9, 8.61, 6.54], [0.4, 5.96, 6.82], [2.15, 4.23, 6.82], [3.82, 10.19, 8.02], [1.52, 7.64, 8.22], [1.03, 2.56, 8.22], [3.82, 5.1, 8.42], [0.41, 9.31, 9.62], [2.15, 0.88, 9.62], [4.72, 3.49, 9.89], [2.92, 6.7, 9.89], [0.36, 6.69, 12.52], [2.18, 3.5, 12.52], [4.69, 0.87, 12.75], [2.95, 9.32, 12.75], [1.27, 5.09, 14.0], [3.6, 2.55, 14.18], [4.04, 7.64, 14.18], [1.27, 0.0, 14.35], [4.69, 4.22, 15.61], [2.95, 5.97, 15.61], [0.36, 8.6, 15.84], [2.18, 1.59, 15.84], [4.73, 1.59, 18.44], [2.91, 8.6, 18.44], [0.4, 5.97, 18.67], [2.15, 4.22, 18.67], [3.82, 0.0, 19.93], [1.5, 7.64, 20.1], [1.05, 2.55, 20.1], [3.82, 5.09, 20.28], [0.4, 9.32, 21.53], [2.15, 0.87, 21.53], [4.73, 3.5, 21.76], [2.91, 6.69, 21.76], [0.33, 6.68, 24.41], [2.18, 3.6, 24.51], [4.65, 0.86, 24.32], [3.04, 9.16, 24.44], [1.31, 5.22, 25.99], [3.86, 2.62, 25.9], [4.19, 7.58, 25.93], [1.46, 9.92, 26.13], [4.71, 4.41, 27.66], [2.93, 6.22, 27.64], [0.06, 8.54, 27.83], [2.74, 1.21, 27.67], [9.83, 1.58, 6.54], [7.99, 8.61, 6.54], [5.49, 5.96, 6.82], [7.24, 4.23, 6.82], [8.91, 10.19, 8.02], [6.61, 7.64, 8.22], [6.12, 2.56, 8.22], [8.91, 5.1, 8.42], [5.5, 9.31, 9.62], [7.24, 0.88, 9.62], [9.81, 3.49, 9.89], [8.02, 6.7, 9.89], [5.46, 6.69, 12.52], [7.27, 3.5, 12.52], [9.78, 0.87, 12.75], [8.04, 9.32, 12.75], [6.36, 5.09, 14.0], [8.69, 2.55, 14.18], [9.13, 7.64, 14.18], [6.36, 0.0, 14.35], [9.78, 4.22, 15.61], [8.04, 5.97, 15.61], [5.46, 8.6, 15.84], [7.27, 1.59, 15.84], [9.82, 1.59, 18.44], [8.0, 8.6, 18.44], [5.49, 5.97, 18.67], [7.24, 4.22, 18.67], [8.91, 0.0, 19.93], [6.59, 7.64, 20.1], [6.14, 2.55, 20.1], [8.91, 5.09, 20.28], [5.49, 9.32, 21.53], [7.24, 0.87, 21.53], [9.82, 3.5, 21.76], [8.0, 6.69, 21.76], [5.46, 6.42, 24.32], [7.25, 3.2, 24.48], [9.88, 1.1, 25.11], [8.24, 9.54, 24.48], [6.39, 4.82, 25.81], [9.21, 1.79, 27.39], [8.91, 7.64, 25.88], [6.39, 0.15, 25.85], [9.8, 4.21, 27.42], [8.0, 5.86, 27.37], [6.01, 8.4, 27.32], [6.77, 1.89, 27.52], [1.32, 3.82, 39.54], [2.46, 4.96, 38.67], [3.6, 6.11, 37.68], [3.6, 6.11, 35.71], [3.61, 6.12, 33.7], [1.35, 3.86, 32.77], [2.49, 4.98, 31.82], [2.46, 5.03, 29.72], [2.0, 6.54, 39.54], [3.14, 7.68, 38.67], [4.28, 8.83, 37.68], [4.28, 8.83, 35.71], [4.29, 8.83, 33.7], [2.04, 6.57, 32.75], [3.18, 7.74, 31.79], [3.16, 7.62, 29.66], [2.68, 9.25, 39.54], [3.82, 0.21, 38.67], [4.96, 1.35, 37.68], [4.96, 1.35, 35.71], [4.96, 1.35, 33.7], [2.72, 9.29, 32.75], [3.88, 0.23, 31.77], [3.78, 0.31, 29.7], [8.79, 3.14, 39.54], [9.93, 4.28, 38.67], [0.89, 5.43, 37.68], [0.89, 5.43, 35.71], [0.89, 5.44, 33.71], [8.82, 3.18, 32.76], [9.97, 4.32, 31.8], [10.02, 4.31, 29.72], [9.46, 5.86, 39.54], [0.42, 7.0, 38.67], [1.57, 8.15, 37.68], [1.57, 8.15, 35.71], [1.57, 8.15, 33.7], [9.5, 5.89, 32.75], [0.47, 7.0, 31.8], [0.43, 7.07, 29.75], [10.14, 8.57, 39.54], [1.1, 9.72, 38.67], [2.25, 0.67, 37.68], [2.24, 0.68, 35.71], [2.25, 0.68, 33.7], [10.17, 8.61, 32.75], [1.16, 9.78, 31.83], [1.09, 9.68, 29.78], [0.64, 1.1, 39.54], [1.78, 2.24, 38.67], [2.92, 3.39, 37.68], [2.92, 3.39, 35.71], [2.94, 3.39, 33.7], [0.67, 1.15, 32.76], [1.8, 2.32, 31.78], [1.88, 2.21, 29.71], [6.07, 2.46, 39.54], [7.21, 3.6, 38.67], [8.36, 4.75, 37.68], [8.35, 4.75, 35.71], [8.36, 4.76, 33.71], [6.11, 2.5, 32.74], [7.26, 3.65, 31.81], [7.27, 3.63, 29.72], [6.75, 5.18, 39.54], [7.89, 6.32, 38.67], [9.03, 7.47, 37.68], [9.03, 7.47, 35.71], [9.03, 7.47, 33.69], [6.79, 5.23, 32.75], [7.93, 6.37, 31.76], [7.91, 6.31, 29.67], [7.43, 7.89, 39.54], [8.57, 9.04, 38.67], [9.71, 10.18, 37.68], [9.71, 10.18, 35.71], [9.71, 10.18, 33.7], [7.45, 7.94, 32.73], [8.57, 9.09, 31.79], [8.65, 9.05, 29.71], [8.11, 0.42, 39.54], [9.25, 1.56, 38.67], [0.21, 2.71, 37.68], [0.21, 2.71, 35.71], [0.2, 2.71, 33.71], [8.14, 0.46, 32.75], [9.29, 1.6, 31.8], [9.35, 1.58, 29.71], [4.03, 4.5, 39.54], [5.17, 5.64, 38.67], [6.32, 6.79, 37.68], [6.32, 6.79, 35.71], [6.32, 6.8, 33.7], [4.08, 4.54, 32.75], [5.22, 5.71, 31.81], [5.25, 5.7, 29.69], [4.71, 7.22, 39.54], [5.85, 8.36, 38.67], [7.0, 9.5, 37.68], [7.0, 9.51, 35.71], [6.99, 9.5, 33.7], [4.75, 7.27, 32.74], [5.88, 8.41, 31.74], [5.84, 8.5, 29.67], [5.39, 9.93, 39.54], [6.53, 0.88, 38.67], [7.68, 2.03, 37.68], [7.68, 2.03, 35.71], [7.67, 2.03, 33.7], [5.43, 9.97, 32.74], [6.57, 0.91, 31.78], [6.59, 1.01, 29.72], [3.36, 1.78, 39.54], [4.5, 2.92, 38.67], [5.64, 4.07, 37.68], [5.64, 4.07, 35.71], [5.65, 4.07, 33.7], [3.39, 1.82, 32.74], [4.53, 2.95, 31.79], [4.54, 3.13, 29.7]], "relaxed_positions_A": [[4.74, 1.58, 6.54], [2.9, 8.61, 6.54], [0.4, 5.96, 6.82], [2.15, 4.23, 6.82], [3.82, 10.19, 8.02], [1.52, 7.64, 8.22], [1.03, 2.56, 8.22], [3.82, 5.1, 8.42], [0.41, 9.31, 9.62], [2.15, 0.88, 9.62], [4.72, 3.49, 9.89], [2.92, 6.7, 9.89], [0.36, 6.69, 12.52], [2.18, 3.5, 12.52], [4.69, 0.87, 12.75], [2.95, 9.32, 12.75], [1.27, 5.09, 14.0], [3.6, 2.55, 14.18], [4.04, 7.64, 14.18], [1.27, 0.0, 14.35], [4.69, 4.22, 15.61], [2.95, 5.97, 15.61], [0.36, 8.6, 15.84], [2.18, 1.59, 15.84], [4.73, 1.59, 18.44], [2.91, 8.6, 18.44], [0.4, 5.97, 18.67], [2.15, 4.22, 18.67], [3.82, 0.0, 19.93], [1.5, 7.64, 20.1], [1.05, 2.55, 20.1], [3.82, 5.09, 20.28], [0.4, 9.32, 21.53], [2.15, 0.87, 21.53], [4.73, 3.5, 21.76], [2.91, 6.69, 21.76], [0.34, 6.64, 24.43], [2.1, 3.41, 24.52], [4.64, 0.79, 24.3], [3.02, 9.18, 24.39], [1.33, 5.12, 25.96], [3.95, 2.62, 25.86], [4.08, 7.54, 25.88], [1.48, 9.87, 26.17], [4.77, 4.56, 27.72], [2.87, 6.14, 27.64], [-0.01, 8.55, 27.87], [2.74, 1.23, 27.69], [9.83, 1.58, 6.54], [7.99, 8.61, 6.54], [5.49, 5.96, 6.82], [7.24, 4.23, 6.82], [8.91, 10.19, 8.02], [6.61, 7.64, 8.22], [6.12, 2.56, 8.22], [8.91, 5.1, 8.42], [5.5, 9.31, 9.62], [7.24, 0.88, 9.62], [9.81, 3.49, 9.89], [8.02, 6.7, 9.89], [5.46, 6.69, 12.52], [7.27, 3.5, 12.52], [9.78, 0.87, 12.75], [8.04, 9.32, 12.75], [6.36, 5.09, 14.0], [8.69, 2.55, 14.18], [9.13, 7.64, 14.18], [6.36, 0.0, 14.35], [9.78, 4.22, 15.61], [8.04, 5.97, 15.61], [5.46, 8.6, 15.84], [7.27, 1.59, 15.84], [9.82, 1.59, 18.44], [8.0, 8.6, 18.44], [5.49, 5.97, 18.67], [7.24, 4.22, 18.67], [8.91, 0.0, 19.93], [6.59, 7.64, 20.1], [6.14, 2.55, 20.1], [8.91, 5.09, 20.28], [5.49, 9.32, 21.53], [7.24, 0.87, 21.53], [9.82, 3.5, 21.76], [8.0, 6.69, 21.76], [5.5, 6.47, 24.29], [7.24, 3.18, 24.48], [9.89, 1.08, 25.14], [8.25, 9.48, 24.52], [6.34, 4.82, 25.78], [9.16, 1.83, 27.39], [8.93, 7.58, 25.9], [6.37, 0.07, 25.87], [9.75, 4.23, 27.42], [7.95, 5.84, 27.39], [5.92, 8.34, 27.34], [6.72, 1.85, 27.51], [1.32, 3.84, 39.56], [2.46, 4.98, 38.69], [3.61, 6.13, 37.69], [3.6, 6.13, 35.72], [3.61, 6.14, 33.73], [1.35, 3.88, 32.78], [2.49, 5.01, 31.84], [2.42, 5.06, 29.73], [2.0, 6.56, 39.56], [3.14, 7.7, 38.69], [4.28, 8.85, 37.69], [4.28, 8.85, 35.72], [4.28, 8.86, 33.72], [2.04, 6.6, 32.76], [3.17, 7.75, 31.79], [3.16, 7.63, 29.62], [2.68, 9.28, 39.56], [3.82, 0.23, 38.69], [4.96, 1.38, 37.69], [4.96, 1.38, 35.72], [4.95, 1.38, 33.71], [2.72, 9.32, 32.75], [3.87, 0.25, 31.76], [3.76, 0.33, 29.71], [8.79, 3.16, 39.56], [9.93, 4.31, 38.69], [0.89, 5.45, 37.69], [0.89, 5.45, 35.72], [0.88, 5.46, 33.73], [8.81, 3.2, 32.77], [9.97, 4.34, 31.81], [9.99, 4.33, 29.74], [9.47, 5.88, 39.56], [0.42, 7.02, 38.69], [1.57, 8.17, 37.69], [1.57, 8.17, 35.72], [1.56, 8.18, 33.72], [9.5, 5.91, 32.76], [0.47, 7.03, 31.81], [0.43, 7.11, 29.76], [10.15, 8.6, 39.56], [1.1, 9.74, 38.69], [2.25, 0.7, 37.69], [2.25, 0.7, 35.72], [2.25, 0.71, 33.72], [10.17, 8.64, 32.75], [1.15, 9.8, 31.82], [1.08, 9.73, 29.76], [0.64, 1.13, 39.56], [1.78, 2.27, 38.69], [2.93, 3.42, 37.69], [2.93, 3.42, 35.72], [2.93, 3.41, 33.72], [0.67, 1.17, 32.76], [1.8, 2.34, 31.78], [1.87, 2.25, 29.72], [6.07, 2.48, 39.56], [7.21, 3.63, 38.69], [8.36, 4.77, 37.69], [8.36, 4.78, 35.72], [8.36, 4.78, 33.72], [6.1, 2.52, 32.75], [7.25, 3.67, 31.82], [7.27, 3.67, 29.67], [6.75, 5.2, 39.56], [7.89, 6.34, 38.69], [9.04, 7.49, 37.69], [9.03, 7.49, 35.72], [9.02, 7.5, 33.71], [6.78, 5.25, 32.76], [7.92, 6.39, 31.78], [7.93, 6.33, 29.7], [7.43, 7.92, 39.56], [8.57, 9.06, 38.69], [9.71, 10.21, 37.69], [9.71, 10.21, 35.72], [9.71, 10.21, 33.72], [7.45, 7.96, 32.74], [8.57, 9.11, 31.8], [8.62, 9.07, 29.71], [8.11, 0.45, 39.56], [9.25, 1.59, 38.69], [0.21, 2.74, 37.69], [0.21, 2.74, 35.72], [0.2, 2.73, 33.73], [8.13, 0.49, 32.76], [9.28, 1.63, 31.81], [9.34, 1.62, 29.72], [4.04, 4.52, 39.56], [5.18, 5.66, 38.69], [6.32, 6.81, 37.69], [6.32, 6.81, 35.72], [6.32, 6.82, 33.72], [4.07, 4.56, 32.76], [5.22, 5.74, 31.83], [5.26, 5.73, 29.73], [4.71, 7.24, 39.56], [5.85, 8.38, 38.69], [7.0, 9.53, 37.69], [7.0, 9.53, 35.72], [6.99, 9.53, 33.72], [4.74, 7.29, 32.76], [5.88, 8.44, 31.76], [5.82, 8.51, 29.69], [5.39, 9.96, 39.56], [6.53, 0.91, 38.69], [7.68, 2.06, 37.69], [7.68, 2.06, 35.72], [7.67, 2.06, 33.72], [5.42, 9.99, 32.74], [6.57, 0.94, 31.78], [6.59, 1.05, 29.73], [3.36, 1.81, 39.56], [4.5, 2.95, 38.69], [5.64, 4.09, 37.69], [5.64, 4.1, 35.72], [5.64, 4.09, 33.72], [3.39, 1.84, 32.74], [4.53, 2.98, 31.79], [4.53, 3.18, 29.7]], "largest_force_eV_per_A": 0.059}, "notes_on_the_results": {"warnings": ["The joined cell has rearranged, moving an atom of Ge in GeAsSe by 1.6 Å, and another search could end elsewhere."]}, "run_times": ["structure search with the learned potential PET-MAD and D3 (216 atoms): 482 s on 16 vCPUs (AMD EPYC).", "r²SCAN+rVV10 potentials and edges of a bulk crystal in our DFT code (24 atoms): 32 s on 16 vCPUs (Intel Xeon).", "HSE06 band edges of a bulk crystal in our DFT code (24 atoms): 33 s on 60 vCPUs (Intel Xeon).", "r²SCAN+rVV10 relaxation of a slab in our DFT code, 3 runs (96 to 216 atoms): 75 to 1,391 s each on 16 vCPUs (Intel Xeon).", "r²SCAN+rVV10 single point of a slab in our DFT code (216 atoms): 482 s on 60 vCPUs (Intel Xeon).", "r²SCAN+rVV10 single point of a slab in our DFT code, 2 runs (96 to 120 atoms): 293 to 366 s each on 16 vCPUs (Intel Xeon)."]}